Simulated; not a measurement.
{"series": "The clean faces of RuAl in Pm-3m (221)", "what_changes": "the face and its ending", "about": "These values are gathered from the members' own records, and the series may have further members that aren't given here. A pair of members is compared in the methods that have both. The methods disagree on it if two put it in opposite orders, each by more than any stated margin, and it's otherwise too close to tell if one is within that margin. Signs are counted likewise. A percentage is null where the mean size is within the margin. Agreement between methods doesn't show that they're right.", "quantities": [{"quantity": "the surface energy, in J/m²", "methods_and_checks": ["Plane-wave PAW DFT, with no Hubbard U or spin–orbit coupling. rev-vdW-DF2 made the structures, and the other functionals are single points on those. Each energy had a search for lower electronic states, and is extrapolated to no smearing. optB88-vdW is close kin to rev-vdW-DF2, so their agreement shows little, and RPBE has no dispersion, which leaves layered and molecular crystals strained or unbound. Each slab is at least 12 Å thick, with the same ending on both sides and its middle held, and was shaken and relaxed in the face's smallest cell, so no larger reconstruction was searched. optB88-vdW and RPBE have spin on a slab only where rev-vdW-DF2 found a moment. Only up to nine faces with the smallest cells were tried, and none whose two sides can't be alike. Surface energies are at the middle of the range of chemical potentials, whose limits are where the film lies beside its neighbours among the solids that were calculated, by each functional's static energies. The indices are those of a cell with sides of 2.993, 2.993 and 2.993 Å. These surface energies and work functions haven't been checked against measurements."], "members": [{"member": "(100), ending 1, whose outer planes as cut, with their depths in Å, are Al 0.0; Ru 1.5; Al 3.0; Ru 4.5", "rev-vdW-DF2": 1.74, "r²SCAN+rVV10": 1.89, "optB88-vdW": 1.65, "RPBE": 1.55}, {"member": "(210), ending 1, whose outer planes as cut, with their depths in Å, are Al 0.0; Ru 0.7; Al 1.3; Ru 2.0", "rev-vdW-DF2": 2.3, "r²SCAN+rVV10": 2.55, "optB88-vdW": 2.16, "RPBE": 1.97}, {"member": "(110), whose outer planes as cut, with their depths in Å, are AlRu 0.0; AlRu 2.1; AlRu 4.2; AlRu 6.3", "rev-vdW-DF2": 2.47, "r²SCAN+rVV10": 2.73, "optB88-vdW": 2.33, "RPBE": 2.04}, {"member": "(111), ending 1, whose outer planes as cut, with their depths in Å, are Al 0.0; Ru 0.9; Al 1.7; Ru 2.6", "rev-vdW-DF2": 2.51, "r²SCAN+rVV10": 2.87, "optB88-vdW": 2.36, "RPBE": 2.23}, {"member": "(211), whose outer planes as cut, with their depths in Å, are AlRu 0.0; AlRu 1.2; AlRu 2.4; AlRu 3.7", "rev-vdW-DF2": 2.77, "r²SCAN+rVV10": 3.04, "optB88-vdW": 2.61, "RPBE": 2.35}, {"member": "(210), ending 2, whose outer planes as cut, with their depths in Å, are Ru 0.0; Al 0.7; Ru 1.3; Al 2.0", "rev-vdW-DF2": 3.21, "r²SCAN+rVV10": 3.41, "optB88-vdW": 3.04, "RPBE": 2.69}, {"member": "(111), ending 2, whose outer planes as cut, with their depths in Å, are Ru 0.0; Al 0.9; Ru 1.7; Al 2.6", "rev-vdW-DF2": 3.55, "r²SCAN+rVV10": 3.65, "optB88-vdW": 3.36, "RPBE": 3.01}, {"member": "(100), ending 2, whose outer planes as cut, with their depths in Å, are Ru 0.0; Al 1.5; Ru 3.0; Al 4.5", "rev-vdW-DF2": 3.98, "r²SCAN+rVV10": 4.23, "optB88-vdW": 3.78, "RPBE": 3.37}], "agreement": {"margin": 0.03, "all methods": {"on_each_member's_sign": {"agree": 8, "disagree": 0}, "on_each_pair's_order": {"agree": 27, "disagree": 0, "too_close_to_tell": 1}}, "r²SCAN+rVV10 against rev-vdW-DF2": {"on_each_member's_sign": {"agree": 8, "disagree": 0}, "on_each_pair's_order": {"agree": 28, "disagree": 0}, "mean_difference": 0.23, "mean_absolute_difference_as_percent_of_the_mean_size": 8.2, "mean_absolute_difference_in_changes_between_members_as_percent_of_their_mean_size": 10.7}, "optB88-vdW against rev-vdW-DF2": {"on_each_member's_sign": {"agree": 8, "disagree": 0}, "on_each_pair's_order": {"agree": 27, "disagree": 0, "too_close_to_tell": 1}, "mean_difference": -0.155, "mean_absolute_difference_as_percent_of_the_mean_size": 5.5, "mean_absolute_difference_in_changes_between_members_as_percent_of_their_mean_size": 4.6}, "RPBE against rev-vdW-DF2": {"on_each_member's_sign": {"agree": 8, "disagree": 0}, "on_each_pair's_order": {"agree": 28, "disagree": 0}, "mean_difference": -0.415, "mean_absolute_difference_as_percent_of_the_mean_size": 14.7, "mean_absolute_difference_in_changes_between_members_as_percent_of_their_mean_size": 19.7}}}]}